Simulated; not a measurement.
{"formula": "FrGdSe2", "space_group": "R-3m", "property": "Bader charges", "method": {"name": "r²SCAN+rVV10, with Bader's analysis of the density", "program": "our DFT code", "known_error": "In our tests on over 100 crystals, our DFT code's and VASP's mean charges of an element differed by 0.01 e in the median, and by about 0.3 e at most, in perchlorates, where our DFT code's match a calculation with all the electrons."}, "notes": ["A Bader charge is not an oxidation state: in a salt it's usually smaller, and in an alloy it also counts how the atoms share the space.", "Our own script averages the atoms' charges, and gives any maximum of the density on a bond between two like atoms of a non-metal or metalloid to those atoms.", "The values leave out spin–orbit coupling.", "The remaining notes are on the crystal's structure and ground state.", "Nearly all the compounds of Fr from which the hull is built are copies of like elements' compounds, so a missing competing phase is likelier than usual.", "The gap in r²SCAN+rVV10 is typically 20 to 30% too narrow, by our tests.", "With spin–orbit coupling a gap in r²SCAN+rVV10 is usually too narrow, so it needn't be nearer the real one than the gap without.", "r²SCAN+rVV10 can choose the wrong magnetic order, or give one to a crystal that really has none."], "structure": {"cell": {"a": 4.267, "c": 25.436}, "sites": [["Fr", "3a", 0, 0, 0], ["Gd", "3b", 0, 0, 0.5], ["Se", "6c", 0, 0, 0.228]], "relaxed_in": "r²SCAN+rVV10", "starting_structure": "a guess, made by putting other elements into another crystal's structure, with its cell estimated from like compounds, by learned potentials and a fit to DFT's volumes"}, "values": {"mean_charges_e": {"Fr": 0.78, "Gd": 1.88, "Se": -1.33}, "mean_basin_volumes_Å3": {"Fr": 40.6, "Gd": 17.9, "Se": 37.6}}, "ground_state": {"method": "r²SCAN+rVV10", "program": "our DFT code", "energy_above_hull_meV_per_atom": 0, "magnetic_order": "antiferromagnetic"}, "run_times": {"this_property": ["Our DFT code, r²SCAN+rVV10 single point with Bader charges (8 atoms, 196 k-points, spin-polarised): 38 s on 16 vCPUs (Intel Xeon)."]}}